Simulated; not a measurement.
{"material": "I4₁/amd TiO₂(112) on Pnma Sb₂Se₃(100)", "family": "junctions of semiconductors and insulators", "design": {"substrate": "Sb2Se3", "film": "TiO2 I4_1/amd", "fit": 1}, "method": "One abrupt interface between two stoichiometric slabs in vacuum, at 0 K, with the film strained to the substrate. Indices are on the axes of each space group's standard setting. Each crystal was relaxed beforehand in r²SCAN+rVV10 in VASP. The learned potential PET-MAD ranked its faces and endings, and with D3 chose the arrangement, and but for magnetic metals and some other magnets set the film's thinning and inner displacements and each slab's far face, which DFT holds as they are. r²SCAN+rVV10 in our DFT code (PAW, 480 eV, dipole correction) relaxed up to 6 Å on each side of the interface, and the same atoms of each slab alone, for up to three pairs of endings. The values are those of the pair with the highest work of separation less the cost of its two cuts, which is the potential's less what the bare slabs gain in DFT. Band edges are those of the unstrained bulk crystals in HSE06, plus any spin–orbit shift from r²SCAN in VASP, lined up by the atoms' potentials in each slab's middle, and followed to the interface along any field there.", "check_against_measurements": {"summary": "The valence offsets were compared with published measurements on 103 pairs, whatever face was measured, and the conduction offsets on 40, many of them derived from measured gaps. They were 0.91 and 0.93 eV off (root mean square). Half of the valence offsets were within 0.38 eV, but 19 missed by over 1 eV, and the worst by 3.9 eV. Sorted afterwards, those with a face that is said to be made neutral by a partly filled plane, or with a warning of a field, did no better than predicting no change, and those with a gap of over 6 eV were about 1.2 eV off. The work and the dipole are unchecked. About a fifth of the library was added after this comparison: most of its magnets, ordered alloys and semimetals, every crystal of over 24 atoms, and those with Pr, Nd or a noble gas.", "properties": {"valence offset": {"bar": "missed, with a mean error in a change of 0.92 eV, against a bar of 0.35 and 1.76 for predicting no change", "least_change_taken_as_resolved": "0.95 eV"}, "conduction offset": {"bar": "missed, with a mean error in a change of 0.70 eV, against a bar of 0.35 and 1.42 for predicting no change", "least_change_taken_as_resolved": "0.95 eV"}}}, "known_limit": "Our DFT code often warns that a k-mesh, which is shifted off Γ, lacks the crystal's symmetry. For 107 bulk crystals with that warning, the HSE06 gaps were within 0.1 eV of VASP's. Its effect on the slabs is untested.", "warnings": ["Nothing tests how far the two crystals would react in time, or whether this interface could be grown. Other faces, endings or oxygen contents can give very different values."], "caution": "Some of these results are doubtful; see the notes after them.", "substrate": {"formula": "Sb2Se3", "space_group": "Pnma", "lattice_lengths_A": [11.993, 3.991, 11.636], "face": "(100)", "cells_in_the_ending": 1, "outer_planes_before_relaxing": "Se, SbSe at 0.9 Å, SbSe at 2.0 Å, SbSe at 3.0 Å", "on_the_relaxed_bare_face": "each element's outermost atom lies at a depth of 0.0 Å for Se and 0.9 Å for Sb", "hse06_gap_eV": 1.34, "r2scan_rvv10_gap_without_spin_orbit_coupling_eV": 1.12, "spin_orbit_coupling_included": true, "bare_ionisation_energy_eV": 5.47, "bare_electron_affinity_eV": 4.13}, "film": {"formula": "TiO2", "space_group": "I4_1/amd", "lattice_lengths_A": [3.785, 3.785, 9.516], "face": "(112)", "cells_in_the_ending": 1, "outer_planes_before_relaxing": "O₂, Ti₂ at 1.0 Å, O₂ at 1.9 Å, O₂ at 2.3 Å", "on_the_relaxed_bare_face": "each element's outermost atom lies at a depth of 0.0 Å for O and 0.9 Å for Ti", "note": "The lattice lengths are the unstrained crystal's, and the bare levels the strained film's.", "hse06_gap_eV": 3.59, "r2scan_rvv10_gap_without_spin_orbit_coupling_eV": 2.48, "spin_orbit_coupling_included": false, "bare_ionisation_energy_eV": 8.83, "bare_electron_affinity_eV": 5.24}, "fit": "3 cells of TiO₂(112) on 2 of Sb₂Se₃(100), with [3-1-1] along [010], in 92.9 Å² and 224 atoms; the film is strained by +4.7% and +1.1% in the plane and −3.4% along its normal", "values": {"valence_offset_eV": -2.8, "conduction_offset_eV": -0.55, "work_of_separation_J_per_m2": 0.23, "shortest_distance_across_A": 2.57, "interface_dipole_eV": 0.55, "alignment": "staggered (type II), with the lower conduction edge in TiO₂ and the higher valence edge in Sb₂Se₃"}, "standard_errors": {}, "definitions": {"valence_offset_eV": "The film's valence edge less the substrate's.", "conduction_offset_eV": "The film's conduction edge less the substrate's.", "work_of_separation_J_per_m2": "The energy to part the interface into two relaxed slabs, with the film still strained.", "shortest_distance_across_A": "The shortest distance between an atom of the substrate and one of the film.", "interface_dipole_eV": "How far joining raises the film's levels against the substrate's, from where a common vacuum level puts them."}, "search": ["the learned potential PET-MAD, with D3's dispersion, relaxed 32 placings, and has a work of separation of 0.24 J/m² for this one", "Sb₂Se₃ ends, before relaxing and in one cell of its face, in Se, SbSe at 0.9 Å, SbSe at 2.0 Å, SbSe at 3.0 Å", "TiO₂ ends, before relaxing and in one cell of its face, in O₂, Ti₂ at 1.0 Å, O₂ at 1.9 Å, O₂ at 2.3 Å"], "other_endings": [], "bonding": "shortest distance across 2.57 Å (O–Sb, the film's atom first); contacts within 1.17 times their covalent radii and 0.7 Å of both atoms' shortest: Ti–Se 2.2 per nm² at 3.00 Å", "structure": {"cell_A": [[-7.983, 0.0, 0.0], [-3.991, -11.636, 0.0], [0.0, 0.0, 56.0]], "symbols": "Se Sb Se Se Sb Sb Se Se Sb Se Se Sb Se Se Sb Sb Se Se Sb Se Se Sb Se Se Sb Sb Se Se Sb Se Se Sb Se Se Sb Sb Se Se Sb Se Se Sb Se Se Sb Sb Se Se Sb Se Se Sb Se Se Sb Sb Se Se Sb Se Se Sb Se Se Sb Sb Se Se Sb Se Se Sb Se Se Sb Sb Se Se Sb Se O O Ti Ti O O O O Ti Ti O O O O Ti Ti O O O O Ti Ti O O O O Ti Ti O O O O Ti Ti O O O O Ti Ti O O O O Ti Ti O O O O Ti Ti O O O O Ti Ti O O O O Ti Ti O O O O Ti Ti O O O O Ti Ti O O O O Ti Ti O O O O Ti Ti O O O O Ti Ti O O O O Ti Ti O O O O Ti Ti O O O O Ti Ti O O O O Ti Ti O O O O Ti Ti O O O O Ti Ti O O O O Ti Ti O O O O Ti Ti O O", "substrate_atoms": 80, "positions_from_the_learned_potential_A": [[-6.99, -9.42, 6.71], [-5.0, -11.11, 7.59], [-5.0, -6.36, 7.53], [-6.99, -1.55, 8.71], [-6.99, -7.59, 8.78], [-4.99, -3.76, 9.69], [-4.99, -10.14, 9.96], [-6.99, -5.22, 10.8], [-6.99, -0.42, 11.04], [-4.99, -2.25, 11.86], [-6.99, -8.07, 12.82], [-4.99, -6.26, 13.6], [-4.99, -11.0, 13.81], [-6.99, -4.33, 14.7], [-6.99, -9.64, 14.98], [-4.99, -2.0, 15.7], [-4.99, -7.3, 15.98], [-6.99, -0.63, 16.87], [-6.99, -5.38, 17.08], [-4.99, -3.57, 17.86], [-6.99, -9.39, 18.81], [-4.99, -11.2, 19.59], [-4.99, -6.45, 19.81], [-6.99, -1.49, 20.7], [-6.99, -7.81, 20.98], [-4.99, -3.82, 21.7], [-4.99, -10.15, 21.98], [-6.99, -5.18, 22.86], [-6.99, -0.44, 23.08], [-4.99, -2.25, 23.86], [-6.98, -8.0, 24.77], [-5.0, -6.11, 25.75], [-4.94, -10.93, 25.74], [-6.97, -4.36, 26.84], [-6.97, -9.41, 26.96], [-4.97, -1.43, 27.45], [-4.99, -7.47, 27.99], [-6.98, -0.55, 28.94], [-7.01, -5.16, 29.38], [-4.88, -3.68, 30.02], [-10.98, -9.42, 6.71], [-8.99, -11.11, 7.59], [-8.99, -6.36, 7.53], [-2.99, -1.55, 8.71], [-3.0, -7.59, 8.78], [-8.99, -3.76, 9.69], [-8.98, -10.14, 9.96], [-3.0, -5.22, 10.8], [-3.0, -0.42, 11.04], [-1.0, -2.25, 11.86], [-2.99, -8.07, 12.82], [-8.98, -6.26, 13.6], [-8.98, -11.0, 13.81], [-2.99, -4.33, 14.7], [-10.98, -9.64, 14.98], [-1.0, -2.0, 15.7], [-8.98, -7.3, 15.98], [-2.99, -0.63, 16.87], [-2.99, -5.38, 17.08], [-8.98, -3.57, 17.86], [-10.98, -9.39, 18.81], [-8.98, -11.2, 19.59], [-8.98, -6.45, 19.81], [-2.99, -1.49, 20.7], [-2.99, -7.81, 20.98], [-8.98, -3.82, 21.7], [-8.98, -10.15, 21.98], [-2.99, -5.18, 22.86], [-2.99, -0.44, 23.08], [-1.0, -2.25, 23.86], [-2.98, -7.99, 24.8], [-8.97, -6.14, 25.7], [-8.97, -10.96, 25.77], [-2.99, -4.37, 26.79], [-10.96, -9.35, 27.01], [-0.96, -1.43, 27.4], [-8.95, -7.48, 27.95], [-2.94, -0.48, 28.85], [-2.94, -5.32, 29.25], [-9.08, -3.52, 29.97], [-9.77, -11.11, 49.28], [-8.62, -8.33, 49.29], [-7.0, -8.19, 48.34], [-9.58, -9.52, 48.29], [-11.24, -10.59, 47.38], [-8.08, -9.77, 47.36], [-2.62, -0.48, 47.1], [-5.68, -9.17, 47.13], [-3.99, -1.56, 46.15], [-6.76, -10.45, 46.11], [-8.18, -11.57, 45.22], [-5.11, -10.64, 45.19], [-7.58, -9.2, 44.79], [-10.68, -10.11, 44.81], [-8.94, -10.36, 43.9], [-7.83, -7.49, 43.87], [-9.18, -8.68, 42.98], [-6.12, -7.74, 42.95], [-4.64, -10.18, 42.55], [-7.7, -11.11, 42.58], [-5.98, -11.37, 41.65], [-4.88, -0.74, 41.62], [-6.22, -9.68, 40.72], [-3.17, -0.99, 40.7], [-9.66, -11.18, 40.3], [-8.73, -8.24, 40.32], [-7.02, -8.49, 39.4], [-9.9, -9.5, 39.36], [-7.26, -6.81, 38.47], [-8.19, -9.75, 38.44], [-2.72, -0.55, 38.04], [-5.78, -9.25, 38.07], [-4.06, -1.74, 37.14], [-6.95, -10.51, 37.11], [-4.33, -0.02, 36.24], [-5.21, -10.78, 36.2], [-7.71, -9.27, 35.79], [-10.79, -10.2, 35.83], [-9.13, -10.41, 34.95], [-7.93, -7.65, 34.86], [-9.27, -8.76, 33.88], [-6.25, -7.79, 33.84], [-4.68, -10.25, 33.65], [-7.8, -11.1, 33.71], [-6.34, -11.38, 32.74], [-4.96, -1.03, 32.75], [-6.13, -9.81, 31.7], [-3.35, -0.9, 31.77], [-5.78, -7.23, 49.28], [-4.63, -4.46, 49.29], [-3.01, -4.31, 48.34], [-5.59, -5.64, 48.29], [-7.25, -6.72, 47.38], [-4.09, -5.89, 47.36], [-10.6, -8.23, 47.1], [-9.67, -5.3, 47.13], [-3.99, -9.31, 46.15], [-2.76, -6.57, 46.11], [-4.19, -7.69, 45.22], [-9.1, -6.76, 45.19], [-3.59, -5.32, 44.79], [-6.68, -6.23, 44.81], [-4.95, -6.48, 43.9], [-3.84, -3.61, 43.87], [-5.19, -4.8, 42.98], [-2.13, -3.86, 42.95], [-8.63, -6.3, 42.55], [-3.7, -7.23, 42.58], [-9.97, -7.49, 41.65], [-4.88, -8.49, 41.62], [-2.23, -5.81, 40.72], [-3.17, -8.74, 40.7], [-5.67, -7.3, 40.3], [-4.74, -4.36, 40.32], [-3.03, -4.62, 39.4], [-5.91, -5.62, 39.36], [-3.27, -2.93, 38.47], [-4.2, -5.87, 38.44], [-10.7, -8.31, 38.04], [-9.77, -5.37, 38.07], [-4.06, -9.5, 37.14], [-2.96, -6.63, 37.11], [-4.33, -7.78, 36.23], [-9.2, -6.9, 36.21], [-3.69, -5.42, 35.78], [-6.79, -6.35, 35.81], [-5.14, -6.56, 34.91], [-3.9, -3.8, 34.89], [-5.25, -4.89, 33.93], [-2.23, -3.93, 33.83], [-8.72, -6.35, 33.68], [-3.82, -7.26, 33.66], [-10.32, -7.54, 32.73], [-4.94, -8.82, 32.66], [-2.09, -6.01, 31.66], [-3.33, -8.65, 31.69], [-1.79, -3.35, 49.28], [-0.64, -0.58, 49.29], [-7.0, -0.43, 48.34], [-1.6, -1.76, 48.29], [-3.26, -2.84, 47.38], [-8.08, -2.01, 47.36], [-6.61, -4.36, 47.1], [-5.68, -1.42, 47.13], [-7.98, -5.43, 46.15], [-6.76, -2.69, 46.11], [-8.18, -3.81, 45.22], [-5.11, -2.88, 45.19], [-7.58, -1.44, 44.79], [-2.69, -2.35, 44.81], [-0.95, -2.6, 43.9], [-11.82, -11.36, 43.87], [-1.2, -0.92, 42.98], [-10.11, -11.62, 42.95], [-4.64, -2.42, 42.55], [-7.7, -3.36, 42.58], [-5.98, -3.61, 41.65], [-8.87, -4.61, 41.62], [-6.22, -1.93, 40.72], [-7.16, -4.87, 40.7], [-1.68, -3.43, 40.3], [-0.75, -0.48, 40.32], [-7.02, -0.74, 39.4], [-1.92, -1.74, 39.36], [-11.25, -10.69, 38.47], [-8.19, -1.99, 38.44], [-6.71, -4.43, 38.04], [-5.78, -1.49, 38.07], [-8.06, -5.62, 37.14], [-6.95, -2.75, 37.11], [-8.3, -3.91, 36.21], [-5.2, -3.02, 36.21], [-7.69, -1.55, 35.76], [-2.77, -2.47, 35.8], [-1.12, -2.7, 34.87], [-11.93, -11.55, 34.88], [-1.27, -1.01, 33.88], [-6.23, -0.02, 33.91], [-4.68, -2.54, 33.64], [-7.79, -3.41, 33.6], [-6.23, -3.62, 32.72], [-8.89, -4.92, 32.63], [-6.24, -1.93, 31.85], [-7.16, -4.98, 31.83]], "relaxed_positions_A": [[-6.99, -9.42, 6.71], [-5.0, -11.11, 7.59], [-5.0, -6.36, 7.53], [-6.99, -1.55, 8.71], [-6.99, -7.59, 8.78], [-4.99, -3.76, 9.69], [-4.99, -10.14, 9.96], [-6.99, -5.22, 10.8], [-6.99, -0.42, 11.04], [-4.99, -2.25, 11.86], [-6.99, -8.07, 12.82], [-4.99, -6.26, 13.6], [-4.99, -11.0, 13.81], [-6.99, -4.33, 14.7], [-6.99, -9.64, 14.98], [-4.99, -2.0, 15.7], [-4.99, -7.3, 15.98], [-6.99, -0.63, 16.87], [-6.99, -5.38, 17.08], [-4.99, -3.57, 17.86], [-6.99, -9.39, 18.81], [-4.99, -11.2, 19.59], [-4.99, -6.45, 19.81], [-6.99, -1.49, 20.7], [-6.99, -7.81, 20.98], [-4.99, -3.82, 21.7], [-4.99, -10.15, 21.98], [-6.99, -5.18, 22.86], [-6.99, -0.44, 23.08], [-4.99, -2.25, 23.86], [-6.99, -8.02, 24.75], [-4.99, -6.12, 25.67], [-4.97, -10.93, 25.75], [-6.99, -4.36, 26.8], [-6.98, -9.4, 26.95], [-5.01, -1.41, 27.46], [-5.0, -7.44, 27.93], [-7.0, -0.5, 28.96], [-7.02, -5.16, 29.3], [-4.92, -3.66, 30.01], [-10.98, -9.42, 6.71], [-8.99, -11.11, 7.59], [-8.99, -6.36, 7.53], [-2.99, -1.55, 8.71], [-3.0, -7.59, 8.78], [-8.99, -3.76, 9.69], [-8.98, -10.14, 9.96], [-3.0, -5.22, 10.8], [-3.0, -0.42, 11.04], [-1.0, -2.25, 11.86], [-2.99, -8.07, 12.82], [-8.98, -6.26, 13.6], [-8.98, -11.0, 13.81], [-2.99, -4.33, 14.7], [-10.98, -9.64, 14.98], [-1.0, -2.0, 15.7], [-8.98, -7.3, 15.98], [-2.99, -0.63, 16.87], [-2.99, -5.38, 17.08], [-8.98, -3.57, 17.86], [-10.98, -9.39, 18.81], [-8.98, -11.2, 19.59], [-8.98, -6.45, 19.81], [-2.99, -1.49, 20.7], [-2.99, -7.81, 20.98], [-8.98, -3.82, 21.7], [-8.98, -10.15, 21.98], [-2.99, -5.18, 22.86], [-2.99, -0.44, 23.08], [-1.0, -2.25, 23.86], [-3.0, -8.0, 24.78], [-8.97, -6.14, 25.64], [-9.0, -10.94, 25.77], [-2.99, -4.37, 26.75], [-10.98, -9.34, 27.0], [-0.99, -1.41, 27.44], [-8.97, -7.46, 27.9], [-2.99, -0.47, 28.88], [-2.96, -5.29, 29.21], [-9.07, -3.51, 29.98], [-9.75, -11.08, 49.3], [-8.6, -8.31, 49.31], [-6.98, -8.16, 48.36], [-9.55, -9.49, 48.31], [-11.22, -10.57, 47.4], [-8.05, -9.74, 47.38], [-2.59, -0.45, 47.12], [-5.65, -9.15, 47.15], [-3.97, -1.53, 46.17], [-6.73, -10.42, 46.13], [-8.15, -11.55, 45.24], [-5.09, -10.61, 45.21], [-7.56, -9.18, 44.81], [-10.65, -10.08, 44.84], [-8.91, -10.33, 43.93], [-7.81, -7.46, 43.89], [-9.15, -8.65, 43.0], [-6.1, -7.71, 42.97], [-4.61, -10.15, 42.57], [-7.67, -11.09, 42.6], [-5.96, -11.34, 41.67], [-4.85, -0.71, 41.64], [-6.2, -9.66, 40.75], [-3.14, -0.96, 40.72], [-9.64, -11.16, 40.32], [-8.71, -8.22, 40.34], [-7.0, -8.47, 39.42], [-9.88, -9.47, 39.39], [-7.24, -6.79, 38.49], [-8.17, -9.73, 38.47], [-2.69, -0.53, 38.07], [-5.75, -9.22, 38.09], [-4.04, -1.72, 37.16], [-6.93, -10.48, 37.13], [-4.3, -0.01, 36.27], [-5.2, -10.75, 36.23], [-7.71, -9.26, 35.82], [-10.77, -10.2, 35.86], [-9.11, -10.4, 34.96], [-7.93, -7.62, 34.86], [-9.25, -8.77, 33.9], [-6.24, -7.77, 33.86], [-4.68, -10.23, 33.69], [-7.78, -11.11, 33.74], [-6.33, -11.39, 32.75], [-4.97, -1.01, 32.77], [-6.13, -9.81, 31.73], [-3.36, -0.89, 31.79], [-5.75, -7.2, 49.3], [-4.61, -4.43, 49.31], [-2.99, -4.28, 48.36], [-5.56, -5.61, 48.31], [-7.23, -6.69, 47.4], [-4.06, -5.86, 47.38], [-10.58, -8.21, 47.12], [-9.64, -5.27, 47.15], [-3.97, -9.29, 46.17], [-2.74, -6.54, 46.13], [-4.16, -7.67, 45.24], [-9.08, -6.74, 45.21], [-3.57, -5.3, 44.81], [-6.66, -6.2, 44.84], [-4.92, -6.45, 43.93], [-3.82, -3.58, 43.89], [-5.16, -4.77, 43.0], [-2.11, -3.83, 42.97], [-8.6, -6.27, 42.57], [-3.68, -7.21, 42.6], [-9.95, -7.46, 41.67], [-4.85, -8.47, 41.64], [-2.21, -5.78, 40.75], [-3.14, -8.72, 40.72], [-5.65, -7.28, 40.32], [-4.72, -4.34, 40.34], [-3.0, -4.59, 39.42], [-5.89, -5.6, 39.39], [-3.24, -2.91, 38.49], [-4.18, -5.85, 38.47], [-10.68, -8.29, 38.07], [-9.75, -5.34, 38.09], [-4.04, -9.48, 37.16], [-2.93, -6.6, 37.13], [-4.3, -7.77, 36.25], [-9.19, -6.86, 36.23], [-3.69, -5.4, 35.81], [-6.77, -6.34, 35.84], [-5.12, -6.55, 34.92], [-3.89, -3.78, 34.89], [-5.24, -4.88, 33.94], [-2.23, -3.92, 33.85], [-8.71, -6.35, 33.69], [-3.81, -7.25, 33.68], [-10.31, -7.54, 32.74], [-4.95, -8.81, 32.68], [-2.1, -6.01, 31.69], [-3.34, -8.66, 31.72], [-1.76, -3.32, 49.3], [-0.62, -0.55, 49.31], [-6.98, -0.4, 48.36], [-1.57, -1.74, 48.31], [-3.24, -2.81, 47.4], [-8.05, -1.98, 47.38], [-6.59, -4.33, 47.12], [-5.65, -1.39, 47.15], [-7.96, -5.41, 46.17], [-6.73, -2.66, 46.13], [-8.15, -3.79, 45.24], [-5.09, -2.86, 45.21], [-7.56, -1.42, 44.81], [-2.67, -2.32, 44.84], [-0.93, -2.58, 43.93], [-11.8, -11.34, 43.89], [-1.17, -0.89, 43.0], [-10.09, -11.59, 42.97], [-4.61, -2.39, 42.57], [-7.67, -3.33, 42.6], [-5.96, -3.58, 41.67], [-8.84, -4.59, 41.64], [-6.2, -1.9, 40.75], [-7.13, -4.84, 40.72], [-1.66, -3.4, 40.32], [-0.73, -0.46, 40.34], [-7.0, -0.71, 39.42], [-1.9, -1.72, 39.39], [-11.23, -10.67, 38.49], [-8.17, -1.97, 38.47], [-6.68, -4.41, 38.07], [-5.75, -1.47, 38.09], [-8.03, -5.6, 37.16], [-6.93, -2.72, 37.13], [-8.28, -3.9, 36.23], [-5.19, -2.98, 36.23], [-7.69, -1.53, 35.79], [-2.76, -2.46, 35.83], [-1.1, -2.7, 34.88], [-11.92, -11.53, 34.9], [-1.25, -1.0, 33.9], [-6.23, 0.0, 33.93], [-4.68, -2.52, 33.66], [-7.79, -3.4, 33.62], [-6.22, -3.62, 32.72], [-8.89, -4.9, 32.62], [-6.26, -1.92, 31.89], [-7.17, -4.98, 31.87]], "largest_force_eV_per_A": 0.021}, "notes_on_the_results": {"warnings": ["The slab of TiO₂ carries a field, by which its levels are put 0.16 eV lower at the interface than in its middle. The values are less sure for that."]}, "run_times": ["structure search with the learned potential PET-MAD and D3 (224 atoms): 721 s on 16 vCPUs (AMD EPYC).", "r²SCAN+rVV10 potentials and edges of a bulk crystal in our DFT code, 2 runs (6 to 20 atoms): 7 to 27 s each on 16 vCPUs (AMD EPYC, Intel Xeon).", "HSE06 band edges of a bulk crystal in our DFT code, 2 runs (6 to 20 atoms): 8 to 43 s each on 16 vCPUs (AMD EPYC).", "r²SCAN+rVV10 relaxation of a slab in our DFT code, 3 runs (80 to 224 atoms): 73 to 1,053 s each on 16 vCPUs (AMD EPYC).", "r²SCAN+rVV10 single point of a slab in our DFT code, 3 runs (80 to 224 atoms): 96 to 468 s each on 16 vCPUs (AMD EPYC, Intel Xeon)."]}